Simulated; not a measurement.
{"material": "P-3c1 Mg₄Ta₂O₉(0001) on P6₃/mmc Al₅C₃N(0001)", "family": "junctions of semiconductors and insulators", "design": {"substrate": "Al5C3N", "film": "Mg4Ta2O9", "fit": 1}, "method": "One abrupt interface between two stoichiometric slabs in vacuum, at 0 K, with the film strained to the substrate. Indices are on the axes of each space group's standard setting. Each crystal was relaxed beforehand in r²SCAN+rVV10 in VASP. The learned potential PET-MAD ranked its faces and endings, and with D3 chose the arrangement, and but for magnetic metals and some other magnets set the film's thinning and inner displacements and each slab's far face, which DFT holds as they are. r²SCAN+rVV10 in our DFT code (PAW, 480 eV, dipole correction) relaxed up to 6 Å on each side of the interface, and the same atoms of each slab alone, for up to three pairs of endings. The values are those of the pair with the highest work of separation less the cost of its two cuts, which is the potential's less what the bare slabs gain in DFT. Band edges are those of the unstrained bulk crystals in HSE06, plus any spin–orbit shift from r²SCAN in VASP, lined up by the atoms' potentials in each slab's middle, and followed to the interface along any field there.", "check_against_measurements": {"summary": "The valence offsets were compared with published measurements on 103 pairs, whatever face was measured, and the conduction offsets on 40, many of them derived from measured gaps. They were 0.91 and 0.93 eV off (root mean square). Half of the valence offsets were within 0.38 eV, but 19 missed by over 1 eV, and the worst by 3.9 eV. Sorted afterwards, those with a face that is said to be made neutral by a partly filled plane, or with a warning of a field, did no better than predicting no change, and those with a gap of over 6 eV were about 1.2 eV off. The work and the dipole are unchecked. About a fifth of the library was added after this comparison: most of its magnets, ordered alloys and semimetals, every crystal of over 24 atoms, and those with Pr, Nd or a noble gas.", "properties": {"valence offset": {"bar": "missed, with a mean error in a change of 0.92 eV, against a bar of 0.35 and 1.76 for predicting no change", "least_change_taken_as_resolved": "0.95 eV"}, "conduction offset": {"bar": "missed, with a mean error in a change of 0.70 eV, against a bar of 0.35 and 1.42 for predicting no change", "least_change_taken_as_resolved": "0.95 eV"}}}, "warnings": ["Only those faces of Mg₄Ta₂O₉ that have small cells were tried, so it may have one of lower energy.", "Nothing tests how far the two crystals would react in time, or whether this interface could be grown. Other faces, endings or oxygen contents can give very different values."], "substrate": {"formula": "Al5C3N", "space_group": "P6_3/mmc", "lattice_lengths_A": [3.322, 3.322, 20.757], "face": "(0001)", "cells_in_the_ending": 1, "outer_planes_before_relaxing": "AlC, Al at 2.2 Å", "on_the_relaxed_bare_face": "each element's outermost atom lies at a depth of 0.0 Å for Al, 0.2 Å for C and 8.4 Å for N", "hse06_gap_eV": 2.3, "r2scan_rvv10_gap_without_spin_orbit_coupling_eV": 1.8, "spin_orbit_coupling_included": false, "bare_ionisation_energy_eV": 4.83, "bare_electron_affinity_eV": 2.53}, "film": {"formula": "Mg4Ta2O9", "space_group": "P-3c1", "lattice_lengths_A": [5.135, 5.135, 13.96], "face": "(0001)", "cells_in_the_ending": 1, "outer_planes_before_relaxing": "Mg, O₃ at 1.0 Å, Ta at 1.8 Å, Mg at 2.4 Å", "on_the_relaxed_bare_face": "each element's outermost atom lies at a depth of 0.0 Å for Mg, 0.4 Å for O and 1.2 Å for Ta", "note": "The lattice lengths are the unstrained crystal's, and the bare levels the strained film's.", "hse06_gap_eV": 5.89, "r2scan_rvv10_gap_without_spin_orbit_coupling_eV": 4.82, "spin_orbit_coupling_included": true, "bare_ionisation_energy_eV": 6.2, "bare_electron_affinity_eV": 0.31}, "fit": "3 cells of Mg₄Ta₂O₉(0001) on 7 of Al₅C₃N(0001), with [01-10] along [5-4-10], in 66.9 Å² and 261 atoms; the film is strained by −1.2% and −1.2% in the plane and +0.9% along its normal", "values": {"valence_offset_eV": -2.57, "conduction_offset_eV": 1.01, "work_of_separation_J_per_m2": 0.92, "shortest_distance_across_A": 2.06, "interface_dipole_eV": -1.2, "alignment": "straddling (type I), with the lower conduction edge in Al₅C₃N and the higher valence edge in Al₅C₃N"}, "standard_errors": {"work_of_separation_J_per_m2": 0.03, "valence_offset_eV": 0.01, "conduction_offset_eV": 0.01, "interface_dipole_eV": 0.23, "shortest_distance_across_A": 0.08}, "definitions": {"valence_offset_eV": "The film's valence edge less the substrate's.", "conduction_offset_eV": "The film's conduction edge less the substrate's.", "work_of_separation_J_per_m2": "The energy to part the interface into two relaxed slabs, with the film still strained.", "shortest_distance_across_A": "The shortest distance between an atom of the substrate and one of the film.", "interface_dipole_eV": "How far joining raises the film's levels against the substrate's, from where a common vacuum level puts them.", "standard_errors": "Rough allowances for tied endings, a field in a slab, charge in r²SCAN's bands or a semimetal's gap on the k-mesh. They aren't statistical, and leave out the method's own error."}, "search": ["the learned potential PET-MAD, with D3's dispersion, relaxed 64 placings of 2 pairs of endings, and has a work of separation of 0.93 J/m² for this one", "Al₅C₃N ends, before relaxing and in one cell of its face, in AlC, Al at 2.2 Å", "Mg₄Ta₂O₉ ends, before relaxing and in one cell of its face, in Mg, O₃ at 1.0 Å, Ta at 1.8 Å, Mg at 2.4 Å"], "other_endings": ["in the same DFT with Al₅C₃N ending in AlN, AlC at 2.1 Å, which ranks 0.05 J/m² behind: valence offset −2.60 eV, conduction offset +0.99 eV, dipole −1.66 eV and work of separation 0.87 J/m², with a bare ionisation energy of 5.27 eV for Al₅C₃N and O–Al nearest across (its joined cell's furthest atom, of O, moved 0.70 Å)", "another pair of endings ties with the first, in this ranking or in the potential's alone, so its values could have come first"], "bonding": "shortest distance across 2.06 Å (O–Al, the film's atom first); contacts within 1.17 times their covalent radii and 0.7 Å of both atoms' shortest: O–Al 4.5 per nm² at 2.06 Å, Mg–C 4.5 per nm² at 2.33 Å, Mg–Al 4.5 per nm² at 2.67 Å", "structure": {"cell_A": [[-1.661, 8.631, 0.0], [-6.645, -5.754, 0.0], [0.0, 0.0, 53.76]], "symbols": "Al N Al C Al C Al C Al Al N Al C Al C Al C Al Al N Al C Al C Al C Al Al N Al C Al C Al C Al Al N Al C Al C Al C Al Al N Al C Al C Al C Al Al N Al C Al C Al C Al Al N Al C Al C Al C Al Al N Al C Al C Al C Al Al N Al C Al C Al C Al Al N Al C Al C Al C Al Al N Al C Al C Al C Al Al N Al C Al C Al C Al Al N Al C Al C Al C Al Mg O O O Ta Mg O O O Mg Ta O O O Mg Mg O O O Ta Mg O O O Mg Ta O O O Mg Mg O O O Ta Mg O O O Mg Ta O O O Mg Mg O O O Ta Mg O O O Mg Ta O O O Mg Mg O O O Ta Mg O O O Mg Ta O O O Mg Mg O O O Ta Mg O O O Mg Ta O O O Mg Mg O O O Ta Mg O O O Mg Ta O O O Mg Mg O O O Ta Mg O O O Mg Ta O O O Mg Mg O O O Ta Mg O O O Mg Ta O O O Mg", "substrate_atoms": 126, "positions_from_the_learned_potential_A": [[-3.32, -1.92, 6.71], [-4.98, -2.88, 6.57], [-4.98, -2.88, 8.6], [-3.32, -1.92, 8.92], [-3.32, -1.92, 10.84], [-4.98, -2.88, 11.83], [-4.98, -0.96, 12.82], [-4.98, -0.96, 14.73], [-4.98, -2.88, 15.03], [-4.98, -0.96, 17.02], [-4.98, -2.88, 17.02], [-4.98, -2.88, 19.01], [-4.98, -0.96, 19.3], [-5.01, -1.01, 21.21], [-5.01, -2.89, 22.22], [-3.35, -2.01, 23.18], [-3.35, -1.95, 25.11], [-5.01, -2.84, 25.65], [-4.98, 0.96, 6.71], [-6.64, -0.0, 6.57], [-6.64, -0.0, 8.6], [-4.98, 0.96, 8.92], [-4.98, 0.96, 10.84], [-6.64, 0.0, 11.83], [-6.64, 1.92, 12.82], [-6.64, 1.92, 14.73], [-6.64, 0.0, 15.03], [-6.64, 1.92, 17.02], [-6.64, 0.0, 17.02], [-6.64, 0.0, 19.01], [-6.64, 1.92, 19.3], [-6.67, 1.96, 21.21], [-6.67, -0.01, 22.21], [-4.98, 0.96, 23.01], [-4.98, 0.96, 24.88], [-6.64, 0.09, 25.04], [-1.66, 0.96, 6.71], [-3.32, -0.0, 6.57], [-3.32, -0.0, 8.6], [-1.66, 0.96, 8.92], [-1.66, 0.96, 10.84], [-3.32, 0.0, 11.83], [-3.32, 1.92, 12.82], [-3.32, 1.92, 14.73], [-3.32, 0.0, 15.03], [-3.32, 1.92, 17.02], [-3.32, 0.0, 17.02], [-3.32, 0.0, 19.01], [-3.32, 1.92, 19.3], [-3.27, 1.92, 21.21], [-3.3, -0.02, 22.2], [-1.61, 0.98, 23.25], [-1.69, 0.92, 25.22], [-3.4, -0.04, 25.04], [-3.32, 3.83, 6.71], [-4.98, 2.87, 6.57], [-4.98, 2.87, 8.6], [-3.32, 3.83, 8.92], [-3.32, 3.84, 10.84], [-4.98, 2.88, 11.83], [-4.98, 4.8, 12.82], [-4.98, 4.8, 14.73], [-4.98, 2.88, 15.03], [-4.98, 4.8, 17.02], [-4.98, 2.88, 17.02], [-4.98, 2.88, 19.01], [-4.98, 4.8, 19.3], [-4.98, 4.76, 21.21], [-4.98, 2.9, 22.21], [-3.22, 3.86, 23.18], [-3.28, 3.83, 25.11], [-4.91, 2.83, 25.03], [-6.64, 3.83, 6.71], [-8.3, 2.87, 6.57], [-8.3, 2.87, 8.6], [-6.64, 3.83, 8.92], [-6.64, 3.84, 10.84], [0.0, 0.0, 11.83], [-6.64, -3.84, 12.82], [-6.64, -3.84, 14.73], [0.0, 0.0, 15.03], [-6.64, -3.84, 17.02], [0.0, 0.0, 17.02], [0.0, 0.0, 19.01], [-6.64, -3.84, 19.3], [-6.64, -3.84, 21.21], [-6.65, -5.72, 22.22], [-6.69, 3.88, 23.25], [-6.59, 3.84, 25.21], [-8.26, 2.89, 25.65], [-6.64, -1.92, 6.71], [-1.66, 2.87, 6.57], [-1.66, 2.87, 8.6], [-6.64, -1.92, 8.92], [-6.64, -1.92, 10.84], [-1.66, 2.88, 11.83], [-1.66, 4.8, 12.82], [-1.66, 4.8, 14.73], [-1.66, 2.88, 15.03], [-1.66, 4.8, 17.02], [-1.66, 2.88, 17.02], [-1.66, 2.88, 19.01], [-1.66, 4.8, 19.3], [-1.63, 4.82, 21.21], [-1.63, 2.87, 22.22], [-6.66, -1.97, 23.25], [-6.67, -1.87, 25.22], [-1.67, 2.84, 25.65], [-1.66, 6.71, 6.71], [-3.32, 5.75, 6.57], [-3.32, 5.75, 8.6], [-1.66, 6.71, 8.92], [-1.66, 6.71, 10.84], [-3.32, 5.75, 11.83], [-1.66, -0.96, 12.82], [-1.66, -0.96, 14.73], [-3.32, 5.75, 15.03], [-1.66, -0.96, 17.02], [-3.32, 5.75, 17.02], [-3.32, 5.75, 19.01], [-1.66, -0.96, 19.3], [-1.69, -0.94, 21.21], [-3.32, 5.76, 22.18], [-1.73, 6.79, 23.18], [-1.68, 6.76, 25.11], [-3.32, 5.76, 25.37], [-6.63, -3.83, 47.19], [-2.81, -1.47, 46.76], [-3.18, 1.27, 46.76], [-0.62, 0.22, 46.76], [-2.76, 2.88, 45.91], [-2.2, 0.0, 45.38], [-5.88, -2.19, 44.42], [-1.78, 1.76, 44.42], [-3.93, -0.5, 44.42], [-6.63, -3.83, 43.54], [-2.76, 2.88, 42.92], [-0.46, 0.41, 42.09], [-5.08, -3.48, 42.08], [-1.07, 3.09, 42.09], [-2.2, 0.01, 41.11], [-6.63, -3.83, 40.68], [-1.73, 1.53, 39.71], [-3.75, -0.34, 39.71], [-2.79, 7.47, 39.71], [-2.76, 2.88, 38.88], [-2.2, 0.01, 38.23], [-1.31, 3.17, 37.37], [-0.41, 0.16, 37.37], [-3.23, 1.49, 37.37], [-6.63, -3.83, 36.53], [-2.76, 2.88, 35.87], [-6.06, -2.36, 35.04], [-7.31, 3.57, 35.04], [-1.55, 1.69, 35.04], [-2.2, 0.01, 34.08], [-6.63, -3.83, 33.63], [-2.78, -1.46, 32.67], [-3.19, 1.24, 32.67], [-0.64, 0.25, 32.67], [-2.76, 2.89, 31.84], [-2.19, 0.03, 31.19], [-5.88, -2.23, 30.28], [-1.76, 1.78, 30.28], [-3.95, -0.49, 30.4], [-6.63, -3.83, 29.29], [-2.88, 2.91, 28.86], [-0.21, 0.24, 27.67], [-5.07, -3.18, 27.66], [-1.34, 2.95, 27.67], [-2.13, 0.16, 27.38], [-3.31, 5.76, 47.19], [-6.13, 2.36, 46.76], [-4.84, -3.53, 46.76], [-3.94, 4.05, 46.76], [-4.42, -1.91, 45.91], [-5.52, 3.84, 45.38], [-2.56, 7.4, 44.42], [-5.1, 5.59, 44.42], [-7.25, 3.33, 44.42], [-3.31, 5.76, 43.54], [-4.42, -1.91, 42.92], [-3.78, 4.24, 42.09], [-1.76, 6.11, 42.08], [-2.73, -1.7, 42.09], [-5.53, 3.84, 41.11], [-3.31, 5.76, 40.68], [-5.05, 5.36, 39.71], [-7.08, 3.49, 39.71], [-4.45, 2.68, 39.71], [-4.42, -1.91, 38.88], [-5.52, 3.84, 38.23], [-2.97, -1.62, 37.37], [-3.73, 3.99, 37.37], [-4.89, -3.31, 37.37], [-3.31, 5.76, 36.53], [-4.42, -1.91, 35.87], [-2.74, 7.23, 35.04], [-2.33, 4.53, 35.04], [-4.87, 5.53, 35.04], [-5.52, 3.84, 34.08], [-3.31, 5.76, 33.63], [-6.1, 2.38, 32.67], [-4.85, -3.56, 32.67], [-3.97, 4.08, 32.67], [-4.41, -1.91, 31.84], [-5.56, 3.85, 31.19], [-2.54, 7.41, 30.33], [-5.12, 5.6, 30.33], [-7.29, 3.34, 30.28], [-3.31, 5.76, 29.41], [-4.34, -1.82, 28.86], [-3.97, 4.24, 28.16], [-1.67, 5.95, 28.16], [-2.64, -1.54, 28.16], [-5.69, 3.84, 27.37], [-4.97, 0.96, 47.19], [-1.15, 3.32, 46.76], [-1.52, 6.06, 46.76], [-5.6, -0.74, 46.76], [-7.74, 1.92, 45.91], [-7.19, -0.95, 45.38], [-4.22, 2.6, 44.42], [-6.77, 0.8, 44.42], [-2.27, 4.29, 44.42], [-4.97, 0.97, 43.54], [-7.74, 1.93, 42.92], [-5.45, -0.55, 42.09], [-3.42, 1.32, 42.08], [-6.05, 2.13, 42.09], [-7.19, -0.95, 41.11], [-4.97, 0.97, 40.68], [-6.71, 0.57, 39.71], [-2.09, 4.45, 39.71], [-6.11, -2.12, 39.71], [-7.74, 1.92, 38.88], [-7.19, -0.95, 38.23], [-6.3, 2.21, 37.37], [-5.39, -0.8, 37.37], [-1.57, 6.28, 37.37], [-4.97, 0.97, 36.53], [-7.74, 1.92, 35.87], [-4.4, 2.43, 35.04], [-3.99, -0.26, 35.04], [-6.53, 0.73, 35.04], [-7.19, -0.95, 34.08], [-4.97, 0.97, 33.63], [-1.12, 3.34, 32.67], [-1.52, 6.03, 32.67], [-5.63, -0.71, 32.67], [-7.74, 1.92, 31.84], [-7.18, -0.98, 31.19], [-4.23, 2.58, 30.4], [-6.74, 0.8, 30.4], [-2.27, 4.27, 30.33], [-4.97, 0.96, 29.44], [-7.7, 1.81, 28.86], [-5.43, -0.53, 28.12], [-3.45, 1.32, 28.12], [-6.04, 2.11, 28.12], [-7.1, -1.1, 27.38]], "relaxed_positions_A": [[-3.32, -1.92, 6.71], [-4.98, -2.88, 6.57], [-4.98, -2.88, 8.6], [-3.32, -1.92, 8.92], [-3.32, -1.92, 10.84], [-4.98, -2.88, 11.83], [-4.98, -0.96, 12.82], [-4.98, -0.96, 14.73], [-4.98, -2.88, 15.03], [-4.98, -0.96, 17.02], [-4.98, -2.88, 17.02], [-4.98, -2.88, 19.01], [-4.98, -0.96, 19.3], [-5.0, -1.0, 21.21], [-5.01, -2.9, 22.23], [-3.34, -2.02, 23.2], [-3.35, -1.96, 25.12], [-5.01, -2.84, 25.67], [-4.98, 0.96, 6.71], [-6.64, -0.0, 6.57], [-6.64, -0.0, 8.6], [-4.98, 0.96, 8.92], [-4.98, 0.96, 10.84], [-6.64, 0.0, 11.83], [-6.64, 1.92, 12.82], [-6.64, 1.92, 14.73], [-6.64, 0.0, 15.03], [-6.64, 1.92, 17.02], [-6.64, 0.0, 17.02], [-6.64, 0.0, 19.01], [-6.64, 1.92, 19.3], [-6.67, 1.96, 21.21], [-6.67, -0.01, 22.2], [-4.98, 0.96, 23.03], [-4.98, 0.96, 24.9], [-6.64, 0.1, 25.09], [-1.66, 0.96, 6.71], [-3.32, -0.0, 6.57], [-3.32, -0.0, 8.6], [-1.66, 0.96, 8.92], [-1.66, 0.96, 10.84], [-3.32, 0.0, 11.83], [-3.32, 1.92, 12.82], [-3.32, 1.92, 14.73], [-3.32, 0.0, 15.03], [-3.32, 1.92, 17.02], [-3.32, 0.0, 17.02], [-3.32, 0.0, 19.01], [-3.32, 1.92, 19.3], [-3.27, 1.92, 21.21], [-3.3, -0.01, 22.2], [-1.61, 0.97, 23.28], [-1.69, 0.91, 25.24], [-3.41, -0.04, 25.1], [-3.32, 3.83, 6.71], [-4.98, 2.87, 6.57], [-4.98, 2.87, 8.6], [-3.32, 3.83, 8.92], [-3.32, 3.84, 10.84], [-4.98, 2.88, 11.83], [-4.98, 4.8, 12.82], [-4.98, 4.8, 14.73], [-4.98, 2.88, 15.03], [-4.98, 4.8, 17.02], [-4.98, 2.88, 17.02], [-4.98, 2.88, 19.01], [-4.98, 4.8, 19.3], [-4.98, 4.76, 21.21], [-4.98, 2.9, 22.2], [-3.22, 3.87, 23.2], [-3.27, 3.83, 25.12], [-4.9, 2.83, 25.09], [-6.64, 3.83, 6.71], [-8.3, 2.87, 6.57], [-8.3, 2.87, 8.6], [-6.64, 3.83, 8.92], [-6.64, 3.84, 10.84], [0.0, 0.0, 11.83], [-6.64, -3.84, 12.82], [-6.64, -3.84, 14.73], [0.0, 0.0, 15.03], [-6.64, -3.84, 17.02], [0.0, 0.0, 17.02], [0.0, 0.0, 19.01], [-6.64, -3.84, 19.3], [-6.64, -3.84, 21.22], [-6.65, -5.72, 22.23], [-6.68, 3.87, 23.28], [-6.58, 3.84, 25.24], [-8.26, 2.88, 25.67], [-6.64, -1.92, 6.71], [-1.66, 2.87, 6.57], [-1.66, 2.87, 8.6], [-6.64, -1.92, 8.92], [-6.64, -1.92, 10.84], [-1.66, 2.88, 11.83], [-1.66, 4.8, 12.82], [-1.66, 4.8, 14.73], [-1.66, 2.88, 15.03], [-1.66, 4.8, 17.02], [-1.66, 2.88, 17.02], [-1.66, 2.88, 19.01], [-1.66, 4.8, 19.3], [-1.63, 4.82, 21.21], [-1.63, 2.87, 22.23], [-6.66, -1.97, 23.28], [-6.67, -1.86, 25.24], [-1.67, 2.84, 25.67], [-1.66, 6.71, 6.71], [-3.32, 5.75, 6.57], [-3.32, 5.75, 8.6], [-1.66, 6.71, 8.92], [-1.66, 6.71, 10.84], [-3.32, 5.75, 11.83], [-1.66, -0.96, 12.82], [-1.66, -0.96, 14.73], [-3.32, 5.75, 15.03], [-1.66, -0.96, 17.02], [-3.32, 5.75, 17.02], [-3.32, 5.75, 19.01], [-1.66, -0.96, 19.3], [-1.7, -0.94, 21.21], [-3.32, 5.75, 22.19], [-1.73, 6.78, 23.2], [-1.68, 6.76, 25.12], [-3.32, 5.76, 25.44], [-6.64, -3.84, 47.21], [-2.81, -1.48, 46.79], [-3.18, 1.26, 46.79], [-0.63, 0.21, 46.79], [-2.76, 2.88, 45.93], [-2.21, 0.0, 45.41], [-5.89, -2.2, 44.45], [-1.79, 1.75, 44.44], [-3.94, -0.51, 44.45], [-6.64, -3.83, 43.57], [-2.76, 2.88, 42.95], [-0.47, 0.4, 42.12], [-5.09, -3.48, 42.11], [-1.07, 3.09, 42.12], [-2.21, 0.0, 41.14], [-6.64, -3.83, 40.71], [-1.74, 1.52, 39.74], [-3.76, -0.35, 39.74], [-2.79, 7.47, 39.74], [-2.76, 2.88, 38.91], [-2.21, 0.0, 38.26], [-1.32, 3.17, 37.4], [-0.41, 0.15, 37.4], [-3.24, 1.49, 37.4], [-6.64, -3.83, 36.56], [-2.76, 2.88, 35.9], [-6.07, -2.36, 35.07], [-7.32, 3.57, 35.07], [-1.55, 1.69, 35.07], [-2.21, 0.0, 34.1], [-6.64, -3.83, 33.66], [-2.78, -1.46, 32.7], [-3.19, 1.23, 32.7], [-0.65, 0.24, 32.7], [-2.77, 2.88, 31.87], [-2.19, 0.03, 31.22], [-5.88, -2.22, 30.31], [-1.77, 1.78, 30.31], [-3.95, -0.49, 30.42], [-6.64, -3.83, 29.35], [-2.89, 2.92, 28.88], [-0.2, 0.25, 27.7], [-5.09, -3.17, 27.7], [-1.35, 2.93, 27.7], [-2.11, 0.19, 27.42], [-3.32, 5.75, 47.21], [-6.14, 2.36, 46.79], [-4.84, -3.53, 46.79], [-3.95, 4.05, 46.79], [-4.42, -1.92, 45.93], [-5.53, 3.84, 45.41], [-2.57, 7.39, 44.45], [-5.11, 5.59, 44.44], [-7.26, 3.33, 44.45], [-3.32, 5.76, 43.57], [-4.42, -1.91, 42.95], [-3.79, 4.24, 42.12], [-1.77, 6.11, 42.11], [-2.73, -1.7, 42.12], [-5.53, 3.84, 41.14], [-3.32, 5.76, 40.71], [-5.06, 5.36, 39.74], [-7.08, 3.49, 39.74], [-4.45, 2.67, 39.74], [-4.42, -1.91, 38.91], [-5.53, 3.84, 38.26], [-2.98, -1.63, 37.4], [-3.73, 3.99, 37.4], [-4.9, -3.31, 37.4], [-3.32, 5.76, 36.56], [-4.42, -1.91, 35.9], [-2.74, 7.23, 35.07], [-2.33, 4.53, 35.07], [-4.87, 5.52, 35.07], [-5.53, 3.84, 34.1], [-3.32, 5.76, 33.66], [-6.11, 2.37, 32.7], [-4.85, -3.56, 32.7], [-3.97, 4.08, 32.7], [-4.42, -1.91, 31.87], [-5.56, 3.84, 31.22], [-2.55, 7.41, 30.35], [-5.13, 5.6, 30.35], [-7.29, 3.34, 30.31], [-3.32, 5.76, 29.43], [-4.32, -1.82, 28.88], [-3.99, 4.24, 28.17], [-1.67, 5.93, 28.17], [-2.63, -1.53, 28.17], [-5.74, 3.83, 27.42], [-4.98, 0.96, 47.21], [-1.15, 3.32, 46.79], [-1.52, 6.06, 46.79], [-5.61, -0.75, 46.79], [-7.75, 1.92, 45.93], [-7.19, -0.96, 45.41], [-4.23, 2.6, 44.45], [-6.77, 0.79, 44.44], [-2.28, 4.29, 44.45], [-4.98, 0.96, 43.57], [-7.75, 1.92, 42.95], [-5.45, -0.56, 42.12], [-3.43, 1.31, 42.11], [-6.05, 2.13, 42.12], [-7.19, -0.96, 41.14], [-4.98, 0.96, 40.71], [-6.72, 0.56, 39.74], [-2.1, 4.45, 39.74], [-6.12, -2.12, 39.74], [-7.75, 1.92, 38.91], [-7.19, -0.96, 38.26], [-6.3, 2.21, 37.4], [-5.4, -0.81, 37.4], [-1.58, 6.28, 37.4], [-4.98, 0.96, 36.56], [-7.75, 1.92, 35.9], [-4.4, 2.43, 35.07], [-3.99, -0.27, 35.07], [-6.53, 0.73, 35.07], [-7.19, -0.96, 34.1], [-4.98, 0.96, 33.66], [-1.12, 3.33, 32.7], [-1.53, 6.03, 32.7], [-5.63, -0.72, 32.7], [-7.74, 1.92, 31.87], [-7.18, -0.98, 31.22], [-4.24, 2.58, 30.42], [-6.75, 0.79, 30.42], [-2.27, 4.27, 30.35], [-4.98, 0.96, 29.47], [-7.71, 1.79, 28.88], [-5.42, -0.53, 28.15], [-3.46, 1.32, 28.15], [-6.05, 2.1, 28.15], [-7.08, -1.14, 27.42]], "largest_force_eV_per_A": 0.01}, "run_times": ["structure search with the learned potential PET-MAD and D3 (261 atoms): 615 s on 16 vCPUs (AMD EPYC).", "r²SCAN+rVV10 potentials and edges of a bulk crystal in our DFT code, 2 runs (18 to 30 atoms): 8 to 10 s each on 16 vCPUs (AMD EPYC).", "HSE06 band edges of a bulk crystal in our DFT code (18 atoms): 8 s on 16 vCPUs (AMD EPYC).", "HSE06 band edges of a bulk crystal in our DFT code (30 atoms): 26 s on 60 vCPUs (AMD EPYC).", "r²SCAN+rVV10 relaxation of a slab in our DFT code, 5 runs (126 to 261 atoms): 80 to 938 s each on 16 vCPUs (Intel Xeon).", "r²SCAN+rVV10 single point of a slab in our DFT code, 5 runs (126 to 261 atoms): 49 to 614 s each on 16 vCPUs (AMD EPYC, Intel Xeon)."]}